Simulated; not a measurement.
{"formula": "Rb3OBr", "space_group": "Pnma", "property": "effective masses", "method": {"name": "r²SCAN+rVV10 without spin–orbit coupling or phonons, as the bare bands' conductivity masses, averaged over each edge's carriers at 300 K", "program": "The DFT code and BoltzTraP2 26.3.1", "known_error": "We have no test on bands as narrow as its holes', whose masses depend strongly on the functional, and whose real carriers often hop as small polarons, while in our tests the electrons' masses of 12 semiconductors were 8% off HSE06's."}, "notes": ["A carrier's mass is the harmonic mean over directions.", "The distance to the next band is the least at one k-point, among the states within 0.1 eV of the edge.", "Values are capped at 50 mₑ. A heavier mass is only rough, and the interpolation's noise can make it far too light.", "Coordinates of k are in the reciprocal axes of the conventional cell.", "The remaining notes are on the crystal's structure and ground state.", "The gap in r²SCAN+rVV10 is typically 20 to 30% too narrow, by our tests."], "structure": {"cell": {"a": 8.928, "b": 4.317, "c": 16.013}, "sites": [["Rb", "4c", 0.0234, 0.25, 0.0933], ["Rb", "4c", 0.1746, 0.25, 0.4992], ["Rb", "4c", 0.2933, 0.25, 0.7946], ["O", "4c", 0.1687, 0.25, 0.9397], ["Br", "4c", 0.4115, 0.25, 0.1721]], "relaxed_in": "r²SCAN+rVV10", "starting_structure": "a guess, made by putting other elements into another crystal's structure, and relaxing or resizing it with learned potentials"}, "values": {"electron_mass_mₑ": 0.38, "electron_masses_by_direction_mₑ": {"along a": 0.36, "along c": 0.37, "along b": 0.39}, "electron_density_of_states_mass_mₑ": 0.37, "effective_density_of_conduction_states_at_300_K_per_cm3": 5.6e+18, "conduction_bottom_at": "Γ", "distance_to_the_next_conduction_band_eV": 0.63, "hole_mass_mₑ": 10, "hole_masses_by_direction_mₑ": {"along b": 3.7, "along c": "over 50", "along a": "over 50"}, "hole_density_of_states_mass_mₑ": 16, "effective_density_of_valence_states_at_300_K_per_cm3": 1.6e+21, "valence_top_at": "zone-boundary point k = (0, 0.5, 0.5)", "distance_to_the_next_valence_band_eV": 0.0}, "ground_state": {"method": "r²SCAN+rVV10", "program": "dft", "energy_above_hull_meV_per_atom": 0, "magnetic_order": "none"}, "notes_on_the_results": {"notes": ["Holes, whose edge lies at the zone-boundary point k = (0, 0.5, 0.5): 3.69 mₑ along b, 110 along c and 120 along a, with a harmonic mean of 10.4. Their density-of-states mass, with all bands and valleys, is 16.1 mₑ. Two bands meet at the edge, to within 5 meV."]}, "run_times": {"this_property": ["r²SCAN+rVV10 single point with band energies, 6 runs (20 atoms, 16 k-points): from 10 s (bands at 131 k-points) to 56 s (bands at 320 k-points) on 16 vCPUs, summing to 2.7 min.", "r²SCAN+rVV10 single point with band energies (20 atoms, 16 k-points, bands at 1 k-point): 23 s on 4 vCPUs (Intel Xeon).", "BoltzTraP2, band interpolation and Boltzmann transport (20 atoms, 14 bands, 335 irreducible k-points): 10 s on 4 vCPUs (AMD EPYC).", "Together these used 45 vCPU-minutes."]}}